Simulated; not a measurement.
{"series": "Adsorption of the hydrides of C, N, O and F on amorphous SiO₂ with 4.1 F per nm², beyond DFT", "what_changes": "the element", "about": "These values are gathered from the members' own records, and the series may have further members that aren't given here. A pair of members is compared in the methods that have both. The methods disagree on it if two put it in opposite orders, each by more than any stated margin, and it's otherwise too close to tell if one is within that margin. Signs are counted likewise. A percentage is null where the mean size is within the margin. Agreement between methods doesn't show that they're right.", "quantities": [{"quantity": "adsorption energy, in eV", "methods_and_checks": ["Plane-wave PAW DFT, with one adsorbate in a periodic slab's cell. A learned potential proposed the poses, r²SCAN+rVV10 relaxed the best, and the other functionals took its lowest structure, which they relaxed again on metals and left as it was elsewhere, so another form may be lower in them. Each value is for the lowest structure found in which the adsorbate stays whole, counted from the clean slab and the free adsorbate, and is negative for binding. A member that reacted in every start, or in effect in its lowest structure, is missing. Reactions weren't searched for and no barrier was calculated, so a member with no remark on a lower product may be only metastable too. Members can also differ in their cell, as each one's coverage shows, and unlike surfaces in their slab's thickness and in how fully they're ended. The methods beyond DFT are single points on r²SCAN+rVV10's structures. The RPA takes the whole slab and PBEsol's orbitals, and rSE adds renormalised single excitations. A CCSD(T)-corrected value is RPA+rSE's on the slab, or failing that r²SCAN+rVV10's, plus CCSD(T)'s difference from it on a capped cluster."], "members": [{"member": "NH3", "note": "0.7 per nm²; N bonded to the surface's Si at 2.03 Å, hydrogen-bonded; counted from a metastable form of the clean slab; in r²SCAN+rVV10 its class is unchecked against measurements; in CCSD(T) its class is unchecked against measurements", "CCSD(T)-corrected": -0.53, "RPA+rSE": -0.59, "RPA": -0.47, "r²SCAN+rVV10": -0.6, "rev-vdW-DF2": -0.55, "RPBE-D3": -0.45, "HSE06-D3": -0.58, "ωB97M-V": -0.57}, {"member": "H2O", "note": "0.7 per nm²; hydrogen-bonded, reaching below the outermost atoms; counted from a metastable form of the clean slab; in r²SCAN+rVV10 its class is unchecked against measurements; in CCSD(T) its class is unchecked against measurements", "CCSD(T)-corrected": -0.32, "RPA+rSE": -0.35, "RPA": -0.26, "r²SCAN+rVV10": -0.38, "rev-vdW-DF2": -0.32, "RPBE-D3": -0.3, "HSE06-D3": -0.33, "ωB97M-V": -0.37}, {"member": "HF", "note": "0.7 per nm²; hydrogen-bonded, reaching below the outermost atoms; counted from a metastable form of the clean slab; in r²SCAN+rVV10 its class is unchecked against measurements; in CCSD(T) its class is unchecked against measurements", "CCSD(T)-corrected": -0.29, "RPA+rSE": -0.34, "RPA": -0.23, "r²SCAN+rVV10": -0.41, "rev-vdW-DF2": -0.33, "RPBE-D3": -0.26, "HSE06-D3": -0.31, "ωB97M-V": -0.36}], "agreement": {"margin": 0.05, "all methods": {"on_each_member's_sign": {"agree": 3, "disagree": 0}, "on_each_pair's_order": {"agree": 2, "disagree": 0, "too_close_to_tell": 1}}, "RPA+rSE against CCSD(T)-corrected": {"on_each_member's_sign": {"agree": 3, "disagree": 0}, "on_each_pair's_order": {"agree": 2, "disagree": 0, "too_close_to_tell": 1}, "mean_difference": -0.0467, "mean_absolute_difference_as_percent_of_the_mean_size": 12.3, "mean_absolute_difference_in_changes_between_members_as_percent_of_their_mean_size": 12.5}, "RPA against CCSD(T)-corrected": {"on_each_member's_sign": {"agree": 3, "disagree": 0}, "on_each_pair's_order": {"agree": 2, "disagree": 0, "too_close_to_tell": 1}, "mean_difference": 0.06, "mean_absolute_difference_as_percent_of_the_mean_size": 15.8, "mean_absolute_difference_in_changes_between_members_as_percent_of_their_mean_size": 0.0}, "r²SCAN+rVV10 against CCSD(T)-corrected": {"on_each_member's_sign": {"agree": 3, "disagree": 0}, "on_each_pair's_order": {"agree": 2, "disagree": 0, "too_close_to_tell": 1}, "mean_difference": -0.0833, "mean_absolute_difference_as_percent_of_the_mean_size": 21.9, "mean_absolute_difference_in_changes_between_members_as_percent_of_their_mean_size": 25.0}, "rev-vdW-DF2 against CCSD(T)-corrected": {"on_each_member's_sign": {"agree": 3, "disagree": 0}, "on_each_pair's_order": {"agree": 2, "disagree": 0, "too_close_to_tell": 1}, "mean_difference": -0.02, "mean_absolute_difference_as_percent_of_the_mean_size": 5.3, "mean_absolute_difference_in_changes_between_members_as_percent_of_their_mean_size": 16.7}, "RPBE-D3 against CCSD(T)-corrected": {"on_each_member's_sign": {"agree": 3, "disagree": 0}, "on_each_pair's_order": {"agree": 2, "disagree": 0, "too_close_to_tell": 1}, "mean_difference": 0.0433, "mean_absolute_difference_as_percent_of_the_mean_size": 11.4, "mean_absolute_difference_in_changes_between_members_as_percent_of_their_mean_size": 25.0}, "HSE06-D3 against CCSD(T)-corrected": {"on_each_member's_sign": {"agree": 3, "disagree": 0}, "on_each_pair's_order": {"agree": 2, "disagree": 0, "too_close_to_tell": 1}, "mean_difference": -0.0267, "mean_absolute_difference_as_percent_of_the_mean_size": 7.0, "mean_absolute_difference_in_changes_between_members_as_percent_of_their_mean_size": 16.7}, "ωB97M-V against CCSD(T)-corrected": {"on_each_member's_sign": {"agree": 3, "disagree": 0}, "on_each_pair's_order": {"agree": 2, "disagree": 0, "too_close_to_tell": 1}, "mean_difference": -0.0533, "mean_absolute_difference_as_percent_of_the_mean_size": 14.0, "mean_absolute_difference_in_changes_between_members_as_percent_of_their_mean_size": 12.5}}}]}